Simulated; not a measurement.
{"formula": "VPt2Al4", "space_group": "R-3m", "property": "Bader charges", "method": {"name": "r²SCAN, with Bader's analysis of the density", "program": "our DFT code", "known_error": "In our tests on over 100 crystals, our DFT code's and VASP's mean charges of an element differed by 0.01 e in the median, and by about 0.3 e at most, in perchlorates, where our DFT code's match a calculation with all the electrons."}, "notes": ["A Bader charge is not an oxidation state: in a salt it's usually smaller, and in an alloy it also counts how the atoms share the space.", "Our own script averages the atoms' charges, and gives any maximum of the density on a bond between two like atoms of a non-metal or metalloid to those atoms.", "Electrons between the atoms, as in an electride, count as an atom's unless the density has a maximum there.", "The values leave out spin–orbit coupling.", "The remaining notes are on the crystal's structure and ground state.", "r²SCAN can give a metal moments that are too large, or that the real one lacks, and can choose the wrong order."], "structure": {"cell": {"a": 4.27, "c": 20.547}, "sites": [["V", "3a", 0, 0, 0], ["Pt", "6c", 0, 0, 0.253], ["Al", "6c", 0, 0, 0.1301], ["Al", "6c", 0, 0, 0.3848]], "relaxed_in": "r²SCAN", "starting_structure": "a guess, made by putting other elements into another crystal's structure, and relaxing or resizing it with learned potentials"}, "values": {"mean_charges_e": {"V": 0.7, "Pt": -4.14, "Al": 1.89}, "mean_basin_volumes_Å3": {"V": 11.7, "Pt": 34.8, "Al": 6.7}}, "ground_state": {"method": "r²SCAN", "program": "our DFT code", "energy_above_hull_meV_per_atom": 0, "magnetic_order": "ferromagnetic"}, "run_times": {"this_property": ["Our DFT code, r²SCAN single point with Bader charges (7 atoms, 1,024 k-points, spin-polarised): 61 s on 4 vCPUs (AMD EPYC)."]}}